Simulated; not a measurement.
{"material": "P-3m1 GeSb₄Te₇(0001) on C2/m In₂Ge₂O₇(010)", "family": "junctions of semiconductors and insulators", "design": {"substrate": "In2Ge2O7", "film": "GeSb4Te7", "fit": 1}, "method": "Our DFT code. r²SCAN+rVV10 with PAW at 480 eV and a dipole correction, on two stoichiometric slabs that meet at one interface, in vacuum. A metal's slab is about 12 Å thick, and another's about 18 to 22 Å, or less in the densest crystals. The learned potential PET-MAD, with D3, thins the strained film, relaxes each slab's far face, and searches the placings of a few stored endings. It moves a magnetic metal, and some other magnets, only as a whole, and those thin as a usual metal does. For up to three pairs of endings, DFT then relaxes up to 6 Å on each side of the interface, with the rest of the film rigid, and the same atoms of each slab alone. The values are those of the pair with the highest work of separation less the cost of its two cuts, which is the potential's less what the bare slabs gain in DFT. Band edges are the unstrained bulk crystals' in HSE06, plus spin–orbit shifts from r²SCAN in VASP where an element is as heavy as Cu (in a magnet, only with Se, Br, Te or I). They are lined up by the atoms' potentials in each slab's middle, and followed to the interface along any field there. Where a metal's carriers enter r²SCAN's own bands, they are read just behind the relaxed atoms. The crystals were relaxed once beforehand in VASP's r²SCAN+rVV10, and PET-MAD ranked their faces.", "check_against_measurements": {"summary": "The valence offsets were compared with published measurements on 103 pairs, whatever face was measured, and the conduction offsets on 40, many of them derived from measured gaps. They were 0.91 and 0.93 eV off (root mean square). Half of the valence offsets were within 0.38 eV, but 19 missed by over 1 eV, and the worst by 3.9 eV. Sorted afterwards, those with a face that is said to be made neutral by a partly filled plane, or with a warning of a field, did no better than predicting no change, and those with a gap of over 6 eV were about 1.2 eV off. The work and the dipole are unchecked. About a fifth of the library was added after this comparison: most of its magnets, ordered alloys and semimetals, every crystal of over 24 atoms, and those with Pr, Nd or a noble gas.", "properties": {"valence offset": {"bar": "missed, with a mean error in a change of 0.92 eV, against a bar of 0.35 and 1.76 for predicting no change", "least_change_taken_as_resolved": "0.95 eV"}, "conduction offset": {"bar": "missed, with a mean error in a change of 0.70 eV, against a bar of 0.35 and 1.42 for predicting no change", "least_change_taken_as_resolved": "0.95 eV"}}}, "no_result": "The band edges of bulk GeSb₄Te₇ couldn't be calculated, so no DFT was run on the interface. The electrons did not reach self-consistency.", "run_times": ["r²SCAN+rVV10 potentials and edges of a bulk crystal in our DFT code, 2 runs (11 to 12 atoms): 6 to 17 s each on 16 vCPUs (AMD EPYC).", "HSE06 band edges of a bulk crystal in our DFT code, 2 runs (11 to 12 atoms): 14 to 36 s each on 16 vCPUs (AMD EPYC, Intel Xeon).", "structure search with the learned potential PET-MAD and D3 (237 atoms): 650 s on 16 vCPUs (AMD EPYC)."]}